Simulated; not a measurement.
{"material": "I4/mmm Gd₂BiO₂(001) on Fm-3m ZrO₂(110)", "family": "metals on semiconductors and insulators", "design": {"substrate": "ZrO2 Fm-3m", "film": "Gd2BiO2", "fit": 1}, "method": "One abrupt interface between two stoichiometric slabs in vacuum, at 0 K, with the film strained to the substrate. Indices are on the axes of each space group's standard setting. Each crystal was relaxed beforehand in r²SCAN+rVV10 in VASP. The learned potential PET-MAD ranked its faces and endings, and with D3 chose the arrangement, and but for magnetic metals and some other magnets set the film's thinning and inner displacements and each slab's far face, which DFT holds as they are. r²SCAN+rVV10 in our DFT code (PAW, 480 eV, dipole correction) relaxed up to 6 Å on each side of the interface, and the same atoms of each slab alone, for up to three pairs of endings. The values are those of the pair with the highest work of separation less the cost of its two cuts, which is the potential's less what the bare slabs gain in DFT. Band edges are those of the unstrained bulk crystals in HSE06, plus any spin–orbit shift from r²SCAN in VASP, lined up by the atoms' potentials in each slab's middle, and followed to the interface along any field there.", "check_against_measurements": {"summary": "The barriers were compared with published measurements on 249 pairs, whatever face was measured and with a pair's two barriers related by its measured gap, and were 0.45 eV off for electrons and 0.53 for holes (root mean square), with the largest misses on wide gaps. Their differences between two substrates under one metal beat predicting none, though for electrons only narrowly without the gaps of over 5 eV, but those between two metals on one substrate didn't: they were 0.44 eV off against 0.38, though 70% of those measured at 0.2 eV or more had the right sign. The works were compared with those of 62 pairs, mostly from liquid drops on ceramics or glass and then raised by 28% (the median by which the solid metals' calculated surface energies exceed their liquids' measured surface tensions), and were 0.76 J/m² too high on average, most of all on nitrides, SiC and diamond, and their differences were worse than predicting none (1.04 against 0.54 J/m²). The dipole is unchecked. Where two metals' barriers were calculated to differ by 0.65 eV or more, the measured difference was typically a third of that, so a ranking of metals is the calculation's, and may not hold in real contacts. The 25 electron barriers that were calculated at 0.6 eV or less, with 1.5 eV or more for holes, were 0.5 eV too low on average. About a fifth of the library was added after this comparison: most of its magnets, ordered alloys and semimetals, every crystal of over 24 atoms, and those with Pr, Nd or a noble gas. Eleven electron barriers with those metals, seven of them Cr's, were then 0.77 eV off, or 0.43 without Cr on BN, which was 2.2 eV too low. Three more were stopped unfinished.", "properties": {"electron barrier": {"bar": "missed, with an error in a change of substrate of 0.63 eV, against a bar of 0.40 and 1.31 for predicting no change", "least_change_taken_as_resolved": "0.65 eV"}, "hole barrier": {"bar": "missed, with an error in a change of substrate of 0.80 eV, against a bar of 0.40 and 1.71 for predicting no change", "least_change_taken_as_resolved": "0.8 eV"}}, "failed": {"a barrier's change between two metals on one substrate": "an error of 0.44 eV, against a bar of 0.40 and 0.38 for predicting no change", "work of separation": "an error in a change of 1.04 J/m², against a bar of 0.45 and 0.54 for predicting no change"}}, "known_limit": "Against measurements of liquid metals on crystals with a gap, this method's works of separation did worse than predicting no change. They are those of ideal, clean faces, and can be many times the measured ones, above all on diamond, SiC and nitrides. Where our DFT code holds a lanthanide's 4f shell in the core, it uses pslibrary's PAW files with an added f projector. That projector was set by agreement with VASP, so a repeat in VASP isn't wholly independent. Our DFT code often warns that a k-mesh, which is shifted off Γ, lacks the crystal's symmetry. For 107 bulk crystals with that warning, the HSE06 gaps were within 0.1 eV of VASP's. Its effect on the slabs is untested.", "warnings": ["The 4f electrons of Gd are held in the core, as for a trivalent atom, by pslibrary's PAW files with an added f projector that was set by agreement with VASP.", "Nothing tests how far the two crystals would react in time, or whether this interface could be grown. Other faces, endings or oxygen contents can give very different values."], "caution": "Some of these results are doubtful; see the notes after them.", "substrate": {"formula": "ZrO2", "space_group": "Fm-3m", "lattice_lengths_A": [5.081, 5.081, 5.081], "face": "(110)", "cells_in_the_ending": 1, "outer_planes_before_relaxing": "ZrO₂, ZrO₂ at 1.8 Å", "on_the_relaxed_bare_face": "each element's outermost atom lies at a depth of 0.0 Å for O and 0.3 Å for Zr", "hse06_gap_eV": 5.0, "r2scan_rvv10_gap_without_spin_orbit_coupling_eV": 3.89, "spin_orbit_coupling_included": true, "bare_ionisation_energy_eV": 6.54, "bare_electron_affinity_eV": 1.54}, "film": {"formula": "Gd2BiO2", "space_group": "I4/mmm", "lattice_lengths_A": [3.882, 3.882, 13.511], "face": "(001)", "cells_in_the_ending": 1, "outer_planes_before_relaxing": "Gd, O₂ at 1.1 Å, Gd at 2.3 Å", "on_the_relaxed_bare_face": "each element's outermost atom lies at a depth of 0.0 Å for Gd, 1.0 Å for O and 4.3 Å for Bi", "note": "The lattice lengths are the unstrained crystal's, and the bare levels the strained film's.", "bare_work_function_eV": 3.98}, "fit": "6 cells of Gd₂BiO₂(001) on 5 of ZrO₂(110), with [2-10] along [1-11], in 91.3 Å² and 225 atoms; the film is strained by +3.5% and −2.5% in the plane and −0.1% along its normal", "values": {"electron_barrier_eV": 0.35, "hole_barrier_eV": 4.64, "work_of_separation_J_per_m2": 1.49, "shortest_distance_across_A": 2.03, "interface_dipole_eV": 2.08}, "standard_errors": {"electron_barrier_eV": 0.2, "hole_barrier_eV": 0.2, "interface_dipole_eV": 0.2}, "definitions": {"electron_barrier_eV": "The substrate's conduction edge less the Fermi level.", "hole_barrier_eV": "The Fermi level less the substrate's valence edge.", "work_of_separation_J_per_m2": "The energy to part the interface into two relaxed slabs, with the film still strained.", "shortest_distance_across_A": "The shortest distance between an atom of the substrate and one of the film.", "interface_dipole_eV": "How far joining raises the film's levels against the substrate's, from where a common vacuum level puts them.", "standard_errors": "Rough allowances for tied endings, a field in a slab, charge in r²SCAN's bands or a semimetal's gap on the k-mesh. They aren't statistical, and leave out the method's own error."}, "search": ["the learned potential PET-MAD, with D3's dispersion, relaxed 32 placings of 2 pairs of endings, and has a work of separation of 2.08 J/m² for this one", "ZrO₂ ends, before relaxing and in one cell of its face, in ZrO₂, ZrO₂ at 1.8 Å", "Gd₂BiO₂ ends, before relaxing and in one cell of its face, in Gd, O₂ at 1.1 Å, Gd at 2.3 Å", "the potential has no spin, and was given Y in place of Gd"], "other_endings": ["in the same DFT with Gd₂BiO₂ ending in Bi, Gd at 2.3 Å, which ranks 0.75 J/m² behind: electron barrier 2.07 eV, hole barrier 2.93 eV, dipole +1.30 eV and work of separation 0.63 J/m², with a bare work function of 4.90 eV for Gd₂BiO₂ and Bi–O nearest across (its joined cell's furthest atom, of Bi, moved 1.02 Å)"], "bonding": "shortest distance across 2.03 Å (O–Zr, the film's atom first); contacts within 1.17 times their covalent radii and 0.7 Å of both atoms' shortest: O–Zr 1.1 per nm² at 2.03 Å, Gd–O 9.9 per nm² at 2.14–2.94 Å", "structure": {"cell_A": [[-7.185, 5.081, 0.0], [-3.593, -10.161, 0.0], [0.0, 0.0, 46.08]], "symbols": "Zr O O Zr O O Zr O O Zr O O Zr O O Zr O O Zr O O Zr O O Zr O O Zr O O Zr O O Zr O O Zr O O Zr O O Zr O O Zr O O Zr O O Zr O O Zr O O Zr O O Zr O O Zr O O Zr O O Zr O O Zr O O Zr O O Zr O O Zr O O Zr O O Zr O O Zr O O Zr O O Zr O O Zr O O Zr O O Zr O O Zr O O Zr O O Zr O O Zr O O Zr O O Zr O O Zr O O Zr O O Zr O O Zr O O Zr O O Zr O O Zr O O Zr O O Zr O O Zr O O Zr O O Zr O O Zr O O Bi Gd O O Gd Bi Gd O O Gd Bi Gd O O Gd Bi Gd O O Gd Bi Gd O O Gd Bi Gd O O Gd Bi Gd O O Gd Bi Gd O O Gd Bi Gd O O Gd Bi Gd O O Gd Bi Gd O O Gd Bi Gd O O Gd", "substrate_atoms": 165, "positions_from_the_learned_potential_A": [[-7.18, -5.08, 7.33], [-5.39, -3.85, 7.07], [-5.39, -1.22, 7.07], [-5.39, -2.54, 8.72], [-7.18, -1.28, 8.9], [-7.18, -3.81, 8.9], [-7.19, -5.08, 10.77], [-5.39, -3.81, 10.7], [-5.39, -1.26, 10.7], [-5.39, -2.54, 12.49], [-7.19, -1.27, 12.49], [-7.19, -3.81, 12.49], [-7.19, -5.08, 14.28], [-5.39, -3.81, 14.28], [-5.39, -1.27, 14.28], [-5.39, -2.54, 16.08], [-7.19, -1.27, 16.08], [-7.19, -3.81, 16.08], [-7.19, -5.08, 17.88], [-5.39, -3.81, 17.88], [-5.39, -1.27, 17.88], [-5.39, -2.54, 19.67], [-7.19, -1.27, 19.67], [-7.19, -3.81, 19.67], [-7.13, -5.03, 21.37], [-5.36, -3.78, 21.41], [-5.38, -1.23, 21.54], [-5.35, -2.54, 23.17], [-7.23, -1.22, 23.35], [-7.09, -3.77, 23.24], [-7.52, -5.04, 24.97], [-5.6, -4.38, 25.46], [-5.07, -1.54, 24.96], [-7.18, -0.0, 7.33], [-5.39, 1.23, 7.07], [-8.98, -6.3, 7.07], [-5.39, 2.54, 8.72], [-7.18, 3.8, 8.9], [-7.18, 1.27, 8.9], [-7.19, 0.0, 10.77], [-5.39, 1.27, 10.7], [-8.98, -6.34, 10.7], [-5.39, 2.54, 12.49], [-7.19, 3.81, 12.49], [-7.19, 1.27, 12.49], [-7.19, 0.0, 14.28], [-5.39, 1.27, 14.28], [-5.39, 3.81, 14.28], [-5.39, 2.54, 16.08], [-7.19, 3.81, 16.08], [-7.19, 1.27, 16.08], [-7.19, 0.0, 17.88], [-5.39, 1.27, 17.88], [-8.98, -6.35, 17.88], [-5.39, 2.54, 19.67], [-7.19, 3.81, 19.67], [-7.19, 1.27, 19.67], [-7.21, 0.0, 21.37], [-5.58, 1.35, 21.57], [-8.93, -6.27, 21.59], [-5.44, 2.68, 23.26], [-7.34, 3.75, 23.24], [-7.03, 1.4, 23.93], [-6.63, -0.23, 25.1], [-4.88, 0.75, 26.01], [-5.57, 3.72, 25.21], [-3.59, -5.08, 7.33], [-1.8, -3.85, 7.07], [-1.8, -1.22, 7.07], [-1.79, -2.54, 8.72], [-3.59, -1.28, 8.9], [-3.59, -3.81, 8.9], [-3.59, -5.08, 10.77], [-1.8, -3.81, 10.7], [-1.8, -1.26, 10.7], [-1.8, -2.54, 12.49], [-3.59, -1.27, 12.49], [-3.59, -3.81, 12.49], [-3.59, -5.08, 14.28], [-1.8, -3.81, 14.28], [-1.8, -1.27, 14.28], [-1.8, -2.54, 16.08], [-3.59, -1.27, 16.08], [-3.59, -3.81, 16.08], [-3.59, -5.08, 17.88], [-1.8, -3.81, 17.88], [-1.8, -1.27, 17.88], [-1.8, -2.54, 19.67], [-3.59, -1.27, 19.67], [-3.59, -3.81, 19.67], [-3.57, -5.02, 21.39], [-1.68, -3.75, 21.7], [-1.8, -1.11, 21.27], [-1.8, -2.75, 23.72], [-3.35, -1.35, 23.17], [-3.7, -3.88, 23.32], [-3.76, -5.13, 25.17], [-2.26, -3.8, 25.52], [-1.79, -1.27, 25.3], [-3.59, -0.0, 7.33], [-1.8, 1.23, 7.07], [-5.39, -6.3, 7.07], [-5.39, -7.62, 8.72], [-7.18, -6.37, 8.9], [-3.59, 1.27, 8.9], [-3.59, 0.0, 10.77], [-5.39, -8.89, 10.7], [-5.39, -6.34, 10.7], [-5.39, -7.62, 12.49], [-7.19, -6.35, 12.49], [-3.59, 1.27, 12.49], [-3.59, 0.0, 14.28], [-5.39, -8.89, 14.28], [-5.39, -6.35, 14.28], [-5.39, -7.62, 16.08], [-7.19, -6.35, 16.08], [-3.59, 1.27, 16.08], [-3.59, 0.0, 17.88], [-1.8, 1.27, 17.88], [-5.39, -6.35, 17.88], [-5.39, -7.62, 19.67], [-7.19, -6.35, 19.67], [-3.59, 1.27, 19.67], [-3.54, -0.05, 21.37], [-5.46, -8.82, 21.52], [-5.32, -6.28, 21.6], [-5.38, -7.72, 23.23], [-7.09, -6.45, 23.53], [-3.74, 1.21, 23.29], [-3.39, -0.08, 24.81], [-5.4, -8.8, 25.09], [-4.05, -6.24, 26.73], [-7.18, 5.08, 7.33], [-8.98, -3.85, 7.07], [-8.98, -1.22, 7.07], [-8.98, -2.54, 8.72], [-3.59, -6.37, 8.9], [-3.59, -8.89, 8.9], [-0.0, 0.0, 10.77], [-8.98, -3.81, 10.7], [-8.98, -1.26, 10.7], [-8.98, -2.54, 12.49], [-3.59, -6.35, 12.49], [-3.59, -8.89, 12.49], [0.0, 0.0, 14.28], [-8.98, -3.81, 14.28], [-8.98, -1.27, 14.28], [-8.98, -2.54, 16.08], [-3.59, -6.35, 16.08], [-3.59, -8.89, 16.08], [0.0, 0.0, 17.88], [-8.98, -3.81, 17.88], [-8.98, -1.27, 17.88], [-8.98, -2.54, 19.67], [-3.59, -6.35, 19.67], [-3.59, -8.89, 19.67], [-0.07, -0.05, 21.4], [-8.91, -3.77, 21.48], [-9.06, -1.23, 21.54], [-8.96, -2.65, 23.18], [-3.58, -6.53, 23.7], [-3.61, -8.95, 23.16], [-3.64, -10.12, 24.97], [-9.06, -3.71, 24.98], [-7.97, -1.04, 26.14], [-1.46, -0.64, 39.01], [-5.95, 3.59, 36.55], [-10.44, -4.88, 35.43], [-7.75, 2.74, 35.49], [-1.47, -0.65, 34.38], [-5.95, 3.59, 32.19], [-6.89, -7.41, 30.19], [-7.69, 2.9, 28.78], [-10.67, -4.92, 26.97], [-5.76, 3.59, 27.67], [-3.26, -5.72, 39.01], [-7.75, -1.5, 36.55], [-8.65, 0.2, 35.43], [-9.54, -2.34, 35.49], [-3.26, -5.73, 34.38], [-7.75, -1.49, 32.19], [-5.0, -2.41, 30.08], [-9.62, -2.57, 29.03], [-8.67, 0.26, 29.01], [-7.84, -1.56, 28.2], [-5.05, -2.33, 39.01], [-2.36, -3.19, 36.55], [-3.26, -1.5, 35.43], [-4.16, -4.03, 35.49], [-5.06, -2.34, 34.38], [-2.36, -3.19, 32.19], [-6.88, 1.15, 30.1], [-4.09, -4.03, 28.79], [-3.24, -1.53, 28.86], [-2.27, -3.18, 27.82], [-6.85, 1.06, 39.01], [-4.16, 0.2, 36.55], [-5.05, 1.89, 35.43], [-5.95, -0.65, 35.49], [-6.85, 1.05, 34.38], [-4.16, 0.2, 32.19], [-1.61, -0.71, 30.16], [-5.98, -0.64, 28.96], [-5.08, 1.95, 29.0], [-4.22, 0.25, 28.1], [-6.85, -7.41, 39.01], [-4.16, -8.27, 36.55], [-5.05, -6.58, 35.43], [-2.36, 1.05, 35.49], [-6.85, -7.42, 34.38], [-4.16, -8.27, 32.19], [-8.46, -4.04, 30.32], [-2.31, 1.03, 28.89], [-5.14, -6.56, 29.18], [-4.22, -8.1, 27.84], [-8.65, -4.03, 39.01], [-5.95, -4.88, 36.55], [-6.85, -3.19, 35.43], [-7.75, -5.73, 35.49], [-8.65, -4.03, 34.38], [-5.95, -4.88, 32.19], [-3.31, -5.7, 30.14], [-7.86, -5.69, 28.97], [-6.77, -3.26, 29.0], [-5.91, -4.98, 27.92]], "relaxed_positions_A": [[-7.18, -5.08, 7.33], [-5.39, -3.85, 7.07], [-5.39, -1.22, 7.07], [-5.39, -2.54, 8.72], [-7.18, -1.28, 8.9], [-7.18, -3.81, 8.9], [-7.19, -5.08, 10.77], [-5.39, -3.81, 10.7], [-5.39, -1.26, 10.7], [-5.39, -2.54, 12.49], [-7.19, -1.27, 12.49], [-7.19, -3.81, 12.49], [-7.19, -5.08, 14.28], [-5.39, -3.81, 14.28], [-5.39, -1.27, 14.28], [-5.39, -2.54, 16.08], [-7.19, -1.27, 16.08], [-7.19, -3.81, 16.08], [-7.19, -5.08, 17.88], [-5.39, -3.81, 17.88], [-5.39, -1.27, 17.88], [-5.39, -2.54, 19.67], [-7.19, -1.27, 19.67], [-7.19, -3.81, 19.67], [-7.14, -5.04, 21.5], [-5.37, -3.77, 21.39], [-5.38, -1.23, 21.52], [-5.32, -2.47, 23.19], [-7.24, -1.17, 23.33], [-7.01, -3.69, 23.27], [-7.62, -5.01, 24.9], [-5.63, -4.41, 25.52], [-5.08, -1.44, 24.96], [-7.18, -0.0, 7.33], [-5.39, 1.23, 7.07], [-8.98, -6.3, 7.07], [-5.39, 2.54, 8.72], [-7.18, 3.8, 8.9], [-7.18, 1.27, 8.9], [-7.19, 0.0, 10.77], [-5.39, 1.27, 10.7], [-8.98, -6.34, 10.7], [-5.39, 2.54, 12.49], [-7.19, 3.81, 12.49], [-7.19, 1.27, 12.49], [-7.19, 0.0, 14.28], [-5.39, 1.27, 14.28], [-5.39, 3.81, 14.28], [-5.39, 2.54, 16.08], [-7.19, 3.81, 16.08], [-7.19, 1.27, 16.08], [-7.19, 0.0, 17.88], [-5.39, 1.27, 17.88], [-8.98, -6.35, 17.88], [-5.39, 2.54, 19.67], [-7.19, 3.81, 19.67], [-7.19, 1.27, 19.67], [-7.22, 0.02, 21.44], [-5.53, 1.33, 21.52], [-8.94, -6.31, 21.46], [-5.41, 2.75, 23.23], [-7.34, 3.77, 23.15], [-7.06, 1.42, 23.8], [-6.64, -0.1, 25.08], [-5.08, 0.92, 26.06], [-5.51, 3.7, 25.2], [-3.59, -5.08, 7.33], [-1.8, -3.85, 7.07], [-1.8, -1.22, 7.07], [-1.79, -2.54, 8.72], [-3.59, -1.28, 8.9], [-3.59, -3.81, 8.9], [-3.59, -5.08, 10.77], [-1.8, -3.81, 10.7], [-1.8, -1.26, 10.7], [-1.8, -2.54, 12.49], [-3.59, -1.27, 12.49], [-3.59, -3.81, 12.49], [-3.59, -5.08, 14.28], [-1.8, -3.81, 14.28], [-1.8, -1.27, 14.28], [-1.8, -2.54, 16.08], [-3.59, -1.27, 16.08], [-3.59, -3.81, 16.08], [-3.59, -5.08, 17.88], [-1.8, -3.81, 17.88], [-1.8, -1.27, 17.88], [-1.8, -2.54, 19.67], [-3.59, -1.27, 19.67], [-3.59, -3.81, 19.67], [-3.58, -5.02, 21.44], [-1.71, -3.73, 21.65], [-1.8, -1.09, 21.22], [-1.83, -2.7, 23.7], [-3.35, -1.3, 23.16], [-3.71, -3.86, 23.3], [-3.78, -5.1, 25.17], [-2.35, -3.7, 25.5], [-1.71, -1.23, 25.2], [-3.59, -0.0, 7.33], [-1.8, 1.23, 7.07], [-5.39, -6.3, 7.07], [-5.39, -7.62, 8.72], [-7.18, -6.37, 8.9], [-3.59, 1.27, 8.9], [-3.59, 0.0, 10.77], [-5.39, -8.89, 10.7], [-5.39, -6.34, 10.7], [-5.39, -7.62, 12.49], [-7.19, -6.35, 12.49], [-3.59, 1.27, 12.49], [-3.59, 0.0, 14.28], [-5.39, -8.89, 14.28], [-5.39, -6.35, 14.28], [-5.39, -7.62, 16.08], [-7.19, -6.35, 16.08], [-3.59, 1.27, 16.08], [-3.59, 0.0, 17.88], [-1.8, 1.27, 17.88], [-5.39, -6.35, 17.88], [-5.39, -7.62, 19.67], [-7.19, -6.35, 19.67], [-3.59, 1.27, 19.67], [-3.57, -0.02, 21.44], [-5.47, -8.81, 21.51], [-5.29, -6.3, 21.54], [-5.39, -7.72, 23.24], [-6.99, -6.37, 23.45], [-3.76, 1.27, 23.35], [-3.36, -0.03, 24.94], [-5.32, -8.73, 25.15], [-3.91, -6.17, 26.79], [-7.18, 5.08, 7.33], [-8.98, -3.85, 7.07], [-8.98, -1.22, 7.07], [-8.98, -2.54, 8.72], [-3.59, -6.37, 8.9], [-3.59, -8.89, 8.9], [-0.0, 0.0, 10.77], [-8.98, -3.81, 10.7], [-8.98, -1.26, 10.7], [-8.98, -2.54, 12.49], [-3.59, -6.35, 12.49], [-3.59, -8.89, 12.49], [0.0, 0.0, 14.28], [-8.98, -3.81, 14.28], [-8.98, -1.27, 14.28], [-8.98, -2.54, 16.08], [-3.59, -6.35, 16.08], [-3.59, -8.89, 16.08], [0.0, 0.0, 17.88], [-8.98, -3.81, 17.88], [-8.98, -1.27, 17.88], [-8.98, -2.54, 19.67], [-3.59, -6.35, 19.67], [-3.59, -8.89, 19.67], [-0.05, -0.05, 21.44], [-8.9, -3.76, 21.44], [-9.07, -1.22, 21.51], [-8.95, -2.68, 23.21], [-3.6, -6.48, 23.68], [-3.6, -8.9, 23.14], [-3.61, -10.14, 24.93], [-9.03, -3.57, 25.12], [-8.02, -0.78, 26.16], [-1.5, -0.77, 39.11], [-5.99, 3.45, 36.65], [-10.48, -5.02, 35.53], [-7.79, 2.61, 35.59], [-1.5, -0.78, 34.48], [-5.99, 3.45, 32.29], [-6.92, -7.55, 30.21], [-7.7, 2.74, 28.79], [-10.63, -5.05, 26.96], [-5.78, 3.34, 27.56], [-3.29, -5.85, 39.11], [-7.79, -1.63, 36.65], [-8.68, 0.06, 35.53], [-9.58, -2.47, 35.59], [-3.3, -5.86, 34.48], [-7.79, -1.63, 32.29], [-5.08, -2.5, 30.15], [-9.71, -2.72, 29.02], [-8.72, 0.09, 29.07], [-7.93, -1.7, 28.1], [-5.09, -2.47, 39.11], [-2.4, -3.32, 36.65], [-3.3, -1.63, 35.53], [-4.19, -4.17, 35.59], [-5.1, -2.47, 34.48], [-2.4, -3.32, 32.29], [-6.88, 0.98, 30.13], [-4.14, -4.14, 28.89], [-3.27, -1.68, 28.99], [-2.32, -3.33, 27.85], [-6.89, 0.92, 39.11], [-4.19, 0.06, 36.65], [-5.09, 1.76, 35.53], [-5.99, -0.78, 35.59], [-6.89, 0.91, 34.48], [-4.19, 0.07, 32.29], [-1.6, -0.84, 30.19], [-6.04, -0.79, 28.95], [-5.08, 1.79, 29.05], [-4.2, 0.09, 28.06], [-6.89, -7.55, 39.11], [-4.19, -8.4, 36.65], [-5.09, -6.71, 35.53], [-2.4, 0.91, 35.59], [-6.89, -7.56, 34.48], [-4.19, -8.4, 32.29], [-8.52, -4.18, 30.3], [-2.3, 0.9, 28.96], [-5.2, -6.69, 29.14], [-4.32, -8.2, 27.67], [-8.68, -4.16, 39.11], [-5.99, -5.02, 36.65], [-6.89, -3.32, 35.53], [-7.79, -5.86, 35.59], [-8.69, -4.17, 34.48], [-5.99, -5.01, 32.29], [-3.37, -5.88, 30.16], [-7.92, -5.82, 28.89], [-6.83, -3.38, 29.02], [-5.92, -5.06, 27.88]], "largest_force_eV_per_A": 0.494}, "notes_on_the_results": {"warnings": ["The Fermi level has reached r²SCAN's own conduction band, whose carriers hold it back, so the barriers are less sure. The edges are read just behind the relaxed atoms.", "The joined cell has rearranged, moving an atom of O in ZrO₂ by 2.3 Å and an atom of O in Gd₂BiO₂ by 2.0 Å, and another search could end elsewhere.", "The crystals have begun to react or mix, and the values include that. These atoms have lost at least half of their shortest bonds to their own crystal, and are bonded to the other: 2 O of ZrO₂ (from Zr to Gd) and 1 O of Gd₂BiO₂ (from Gd to Zr).", "Relaxation hadn't settled in the joined cell (0.49 eV/Å)."]}, "run_times": ["structure search with the learned potential PET-MAD and D3 (225 atoms): 897 s on 16 vCPUs (AMD EPYC).", "r²SCAN+rVV10 potentials and edges of a bulk crystal in our DFT code (3 atoms): 3 s on 16 vCPUs (AMD EPYC).", "HSE06 band edges of a bulk crystal in our DFT code (3 atoms): 7 s on 16 vCPUs (Intel Xeon).", "r²SCAN+rVV10 relaxation of a slab in our DFT code, 8 runs (60 to 225 atoms): 258 to 7,936 s each on 16 vCPUs (AMD EPYC, Intel Xeon).", "r²SCAN+rVV10 single point of a slab in our DFT code, 2 runs (225 atoms): 1,833 to 2,634 s each on 60 vCPUs (AMD EPYC, Intel Xeon).", "r²SCAN+rVV10 relaxation of a slab in our DFT code (165 atoms): 148 s on 16 vCPUs (Intel Xeon).", "r²SCAN+rVV10 single point of a slab in our DFT code (165 atoms): 175 s on 16 vCPUs (AMD EPYC).", "r²SCAN+rVV10 single point of a slab in our DFT code, 2 runs (60 atoms): 377 to 414 s each on 16 vCPUs (AMD EPYC)."]}